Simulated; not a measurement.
{"property": "how strain changes a point defect's energies", "host": "β-Ga2O3", "formula": "Ga2O3", "defect": "Li on a site of Ga paired with a vacancy of O", "symbol": "Li_Ga–v_O", "method": "Plane-wave PAW DFT, in a supercell of 170 sites with one k-point away from Γ, Gaussian smearing of 0.01 eV and no symmetry, at 0 K and without vibrations, dispersion or spin–orbit coupling. Each charge starts from its own lowest site, structure and spin, which a search of many sites, rebonded shapes and random moves had found in r²SCAN and HSE06, without strain and with an older build. HSE06 relaxed the atoms to 0.005 eV/Å without strain, and to 0.01 at each strain of the series. DD-r²SCAN and r²SCAN each moved the atoms again, without strain. Each method has its own lattice and elastic constants, and its cutoff's middle is 510 eV in HSE06, 570 eV in DD-r²SCAN and 570 eV in r²SCAN. DD-r²SCAN is a dielectric-dependent global hybrid on r²SCAN, whose 26.5% of exact exchange is the inverse of r²SCAN's optical permittivity. G₀W₀ gives only the slope of the host's gap, on r²SCAN's orbitals and lattice and among 4×2×2 k-points, and warned that its gap or screening isn't converged. Each relaxed cell was searched for lower electronic states, with an open shell's net spin held. A strained one starts from the unstrained structure and magnetic order, so another form may come lower under strain. Dipoles come from the stress less the perfect supercell's, averaged over the defect's own symmetry. Charged formation energies have Kumagai and Oba's correction, with r²SCAN's static permittivity and its slope in the strain. Their dipoles take the band edge's own slope, in place of the program's estimated offset.", "known_error": "Against measurements, and as a share of their mean size, HSE06 missed the volumes of 12 dopants in Si, Ge, GaAs and diamond by 20% on average, the pressure shifts of 16 levels in Si, Ge, GaAs and InP by 19%, and the traceless dipoles of 6 defects in Si and diamond by 26%, with every clear sign right. Most of those levels' shifts are largely the band's own. No other host was checked, and so no oxide or nitride.", "definitions": "Strain and stress are positive in tension. The conventional cell's a lies along x and its b in the plane of x and y, and tensors are listed as xx, yy, zz, yz, xz and xy. The elastic dipole is minus the formation energy's slope in the strain, with the atoms' chemical potentials fixed. The relaxation volume is that energy's slope in the pressure, where 1 Å³ is 6.24 meV/GPa. It's the crystal's change of volume at a fixed number of sites. An atom's listed neighbours are only its nearest, and may leave out bonds that are over about a tenth longer. So these volumes and the series leave out the new site that a vacancy's atom may take elsewhere, which its formation volume and enthalpy would include. A charged defect's values depend on where its electrons go, and have the Fermi level tied to the valence band's top unless they name the conduction band. Where a strain splits either edge, dipoles and slopes take its mean, while the series takes the highest valence state and the lowest conduction one. Under biaxial strain the crystal is a film on the named plane with a free face, and under uniaxial stress a bar along the named direction with free sides, both by linear elasticity. The values hold only for the printed form and its copies under the host's symmetry. Any form on an unlike site or along an unlike bond wasn't strained, though it can lie close in energy and have slopes of the other sign.", "notes": ["By the search it can also take the charge -2, at which it wasn't strained.", "All the methods share a supercell and k-point that needn't have the host's symmetry. Where an unpaired electron has nearly equal orbitals to choose from, that can pick one or turn the dipole."], "host_crystal": {"space_group": "C2/m", "a_b_c_Å": {"HSE06": [12.279, 3.042, 5.808], "DD-r²SCAN": [12.163, 3.017, 5.77], "r²SCAN": [12.256, 3.04, 5.809]}, "β_in_HSE06_degrees": 103.8, "volume_per_atom_Å3": {"HSE06": 10.53, "DD-r²SCAN": 10.28, "r²SCAN": 10.51}, "bulk_modulus_GPa": {"HSE06": 181, "DD-r²SCAN": 197, "r²SCAN": 181}, "elastic_constants_in_HSE06_GPa": {"C11": 246, "C12": 127, "C13": 135, "C15": -19, "C22": 357, "C23": 81, "C25": 14, "C33": 358, "C35": 8, "C44": 52, "C46": 18, "C55": 76, "C66": 99}, "band_gap_eV": {"HSE06": 4.19, "DD-r²SCAN": 5.74, "r²SCAN": 3.02}, "gap_under_pressure_meV_per_GPa": {"HSE06": 46.3, "DD-r²SCAN": 44.7, "r²SCAN": 45.0, "G₀W₀": 53.8}, "dipole_to_add_per_unit_charge_for_the_conduction_band_in_HSE06_eV": [8.4, 7.8, 9.0, 0.0, -0.6, 0.0]}, "states": [{"charge": 2, "net_spin_μB": 2, "structure_in_HSE06": {"point_group_within_0.04_Å": "m", "in_words": "One Li has 3 O at 1.76 to 1.84 Å, and lies 0.46 Å from a site of Ga, which in the perfect crystal has 4 neighbours at a mean 1.84 Å. A site of O, which in the perfect crystal has 3 neighbours at a mean 1.91 Å, is empty, with 2 Ga at 2.22 to 2.24 Å and 1 Li at 2.29 Å from its middle. The host's other largest moves are Ga by 0.30 Å. The largest moments, in μB, are 0.76 on O and 0.76 on O.", "nearest_atoms_Å": ["Li 0.25 0.00 1.12", "O -1.23 0.01 2.07", "O 1.22 -1.56 1.02", "O 1.22 1.57 1.03", "Ga 0.16 1.70 -2.50", "Ga 0.17 -1.71 -2.51"]}, "Bader_charges_and_volumes_in_HSE06": "Li +0.89 e and 3.2 Å³; the perfect host's Ga +2.01 e and 7.7 Å³; the perfect host's O -1.34 e and 12.4 Å³", "elastic_dipole_eV": {"HSE06": [6.8, 9.3, 1.5, 0.0, 2.3, 0.0], "DD-r²SCAN": [5.6, 9.1, 2.5, 0.0, 2.6, 0.0], "r²SCAN": [5.0, 8.4, 0.3, 0.0, 2.4, 0.0]}, "relaxation_volume_Å3": {"HSE06": 5.4, "DD-r²SCAN": 4.8, "r²SCAN": 4.3}, "relaxation_volume_with_the_Fermi_level_at_the_conduction_band_Å3": {"HSE06": 20.2, "DD-r²SCAN": 19.1, "r²SCAN": 18.7}, "slopes_of_the_formation_energy": {"meV_per_%_of_biaxial_strain": {"(0 0 1)": {"HSE06": -155, "DD-r²SCAN": -136, "r²SCAN": -136}}, "meV_per_%_of_strain_under_uniaxial_stress": {"[1 0 0]": {"HSE06": -44, "DD-r²SCAN": -31, "r²SCAN": -33}}}}, {"charge": 1, "net_spin_μB": 1, "structure_in_HSE06": {"point_group_within_0.04_Å": "1", "in_words": "One Li has 3 O at 1.76 to 1.87 Å, and lies 0.53 Å from a site of Ga, which in the perfect crystal has 4 neighbours at a mean 1.84 Å. A site of O, which in the perfect crystal has 3 neighbours at a mean 1.91 Å, is empty, with 2 Ga at 2.23 Å and 1 Li at 2.36 Å from its middle. The largest moments, in μB, are 0.77 on O.", "nearest_atoms_Å": ["Li -0.28 -0.04 -1.14", "O -1.23 -1.49 -0.87", "O 1.25 0.03 -2.06", "O -1.18 1.59 -0.99", "Ga -0.15 -1.69 2.50", "Ga -0.13 1.74 2.52"]}, "Bader_charges_and_volumes_in_HSE06": "Li +0.89 e and 3.2 Å³", "elastic_dipole_eV": {"HSE06": [2.7, 6.5, 2.2, -0.5, 0.6, 0.1], "DD-r²SCAN": [2.5, 6.6, 2.6, -0.4, 0.8, 0.1], "r²SCAN": [2.0, 6.0, 1.2, -0.5, 0.7, 0.0]}, "relaxation_volume_Å3": {"HSE06": 3.2, "DD-r²SCAN": 3.0, "r²SCAN": 2.6}, "relaxation_volume_with_the_Fermi_level_at_the_conduction_band_Å3": {"HSE06": 10.7, "DD-r²SCAN": 10.2, "r²SCAN": 9.8}, "slopes_of_the_formation_energy": {"meV_per_%_of_biaxial_strain": {"(0 0 1)": {"HSE06": -79, "DD-r²SCAN": -76, "r²SCAN": -73}}, "meV_per_%_of_strain_under_uniaxial_stress": {"[1 0 0]": {"HSE06": -3, "DD-r²SCAN": 0, "r²SCAN": -1}}}}, {"charge": 0, "net_spin_μB": 0, "structure_in_HSE06": {"point_group_within_0.1_Å": "m", "in_words": "One Li has 3 O at 1.78 to 1.82 Å, and lies 0.53 Å from a site of Ga, which in the perfect crystal has 4 neighbours at a mean 1.84 Å. A site of O, which in the perfect crystal has 3 neighbours at a mean 1.91 Å, is empty, with 2 Ga at 2.23 Å and 1 Li at 2.37 Å from its middle.", "nearest_atoms_Å": ["Li -0.31 0.00 -1.14", "O -1.20 -1.53 -0.89", "O -1.20 1.52 -0.87", "O 1.26 0.00 -2.06", "Ga -0.12 -1.72 2.50", "Ga -0.12 1.72 2.50"]}, "Bader_charges_and_volumes_in_HSE06": "Li +0.88 e and 3.1 Å³", "elastic_dipole_eV": {"HSE06": [-1.0, 4.5, 3.2, 0.0, -0.8, 0.0], "DD-r²SCAN": [-1.0, 4.6, 3.0, 0.0, -0.6, 0.0], "r²SCAN": [-1.0, 4.3, 2.5, 0.0, -0.7, 0.0]}, "relaxation_volume_Å3": {"HSE06": 1.5, "DD-r²SCAN": 1.4, "r²SCAN": 1.3}, "slopes_of_the_formation_energy": {"meV_per_%_of_biaxial_strain": {"(0 0 1)": {"HSE06": -14, "DD-r²SCAN": -17, "r²SCAN": -16}}, "meV_per_%_of_strain_under_uniaxial_stress": {"[1 0 0]": {"HSE06": 36, "DD-r²SCAN": 35, "r²SCAN": 34}}}}], "levels": [{"transition": "(+2/+1)", "notes": ["In r²SCAN it lies outside the gap."], "above_the_valence_band_eV": {"HSE06": 0.64, "DD-r²SCAN": 1.37, "r²SCAN": -0.08}, "growth_of_its_distance_from_the_valence_band_meV_per_GPa": {"HSE06": -14, "DD-r²SCAN": -11, "r²SCAN": -10}, "growth_of_its_distance_from_the_conduction_band_meV_per_GPa": {"HSE06": 60, "DD-r²SCAN": 56, "r²SCAN": 55}}, {"transition": "(+1/0)", "above_the_valence_band_eV": {"HSE06": 0.98, "DD-r²SCAN": 1.73, "r²SCAN": 0.24}, "growth_of_its_distance_from_the_valence_band_meV_per_GPa": {"HSE06": -11, "DD-r²SCAN": -10, "r²SCAN": -8}, "growth_of_its_distance_from_the_conduction_band_meV_per_GPa": {"HSE06": 57, "DD-r²SCAN": 55, "r²SCAN": 53}}], "agreement_of_the_methods": "Each of the defect's volumes and slopes has 3 methods. Of the 14 that aren't close to zero, they agree on every sign, and their range is a median 13% of the largest size. They agree on the order of the charges' volumes.", "series_in_HSE06": {"hydrostatic_pressure": {"volume_change_%": [-1.5, 0.0, 1.5], "pressure_GPa": [2.8, 0.0, -2.63], "band_gap_eV": [4.316, 4.19, 4.065], "charge_+2": {"change_in_formation_energy_meV": [85, 0, -100], "the_same_at_the_conduction_band_meV": [336, 0, -351], "mean_distance_from_Li_to_its_3_nearest_O_Å": [1.809, 1.816, 1.825], "mean_distance_from_an_empty_site_of_O_to_its_neighbours_Å": [2.21, 2.251, 2.288]}, "charge_+1": {"change_in_formation_energy_meV": [49, 0, -62], "the_same_at_the_conduction_band_meV": [175, 0, -188], "mean_distance_from_Li_to_its_3_nearest_O_Å": [1.792, 1.804, 1.818], "mean_distance_from_an_empty_site_of_O_to_its_neighbours_Å": [2.245, 2.271, 2.294]}, "charge_0": {"change_in_formation_energy_meV": [19, 0, -32], "mean_distance_from_Li_to_its_3_nearest_O_Å": [1.784, 1.798, 1.812], "mean_distance_from_an_empty_site_of_O_to_its_neighbours_Å": [2.254, 2.274, 2.293]}, "(+2/+1)_above_the_valence_band_eV": [0.605, 0.64, 0.678], "(+1/0)_above_the_valence_band_eV": [0.95, 0.98, 1.011]}, "biaxial_strain_on_(0 0 1)": {"strain_%": [-2.0, -1.0, 0.0, 1.0, 2.0], "stress_GPa": [-7.17, -3.62, 0.0, 3.62, 7.17], "volume_change_per_unit_strain": 1.39, "band_gap_eV": [4.386, 4.293, 4.19, 4.038, 3.861], "rise_of_the_valence_top_beyond_its_mean_slope_meV": [-2, -1, 0, 41, 98], "charge_+2": {"change_in_formation_energy_meV": [202, 132, 0, -92, -182], "the_same_at_the_conduction_band_meV": [593, 338, 0, -396, -841], "mean_distance_from_Li_to_its_3_nearest_O_Å": [1.816, 1.809, 1.816, 1.833, 1.853], "mean_distance_from_an_empty_site_of_O_to_its_neighbours_Å": [2.154, 2.21, 2.251, 2.269, 2.277]}, "charge_+1": {"change_in_formation_energy_meV": [99, 65, 0, -53, -116], "the_same_at_the_conduction_band_meV": [294, 168, 0, -205, -445], "mean_distance_from_Li_to_its_3_nearest_O_Å": [1.771, 1.786, 1.804, 1.826, 1.849], "mean_distance_from_an_empty_site_of_O_to_its_neighbours_Å": [2.241, 2.263, 2.271, 2.275, 2.278]}, "charge_0": {"change_in_formation_energy_meV": [-10, 4, 0, -26, -74], "mean_distance_from_Li_to_its_3_nearest_O_Å": [1.758, 1.777, 1.798, 1.82, 1.844], "mean_distance_from_an_empty_site_of_O_to_its_neighbours_Å": [2.275, 2.272, 2.274, 2.276, 2.276]}, "(+2/+1)_above_the_valence_band_eV": [0.537, 0.573, 0.64, 0.679, 0.707], "(+1/0)_above_the_valence_band_eV": [0.871, 0.92, 0.98, 1.008, 1.022]}, "uniaxial_stress_along_[1 0 0]": {"strain_%": [-1.0, 0.0, 1.0], "stress_GPa": [-1.6, 0.0, 1.59], "volume_change_per_unit_strain": 0.39, "band_gap_eV": [4.221, 4.19, 4.157], "charge_+2": {"change_in_formation_energy_meV": [36, 0, -45], "the_same_at_the_conduction_band_meV": [97, 0, -111], "mean_distance_from_Li_to_its_3_nearest_O_Å": [1.817, 1.816, 1.816], "mean_distance_from_an_empty_site_of_O_to_its_neighbours_Å": [2.238, 2.251, 2.26]}, "charge_+1": {"change_in_formation_energy_meV": [-2, 0, -4], "the_same_at_the_conduction_band_meV": [29, 0, -37], "mean_distance_from_Li_to_its_3_nearest_O_Å": [1.802, 1.804, 1.808], "mean_distance_from_an_empty_site_of_O_to_its_neighbours_Å": [2.27, 2.271, 2.271]}, "charge_0": {"change_in_formation_energy_meV": [-39, 0, 34], "mean_distance_from_Li_to_its_3_nearest_O_Å": [1.793, 1.798, 1.803], "mean_distance_from_an_empty_site_of_O_to_its_neighbours_Å": [2.279, 2.274, 2.271]}, "(+2/+1)_above_the_valence_band_eV": [0.602, 0.64, 0.681], "(+1/0)_above_the_valence_band_eV": [0.943, 0.98, 1.018]}}, "run_times": ["HSE06 relaxation and search for lower states of the perfect supercell, in the DFT code (170 atoms): 29 s on one H200.", "HSE06 relaxation and search for lower states, in the DFT code, 3 runs (169 atoms): 33 to 40 s each on one H200.", "HSE06 relaxations and searches for lower states under strain of the perfect supercell, in the DFT code, 2 runs (170 atoms): 53 to 57 s each on one H200.", "HSE06 relaxations and searches for lower states under strain of the perfect supercell, in the DFT code (170 atoms): 91 s on one H100.", "HSE06 relaxations and searches for lower states under strain, in the DFT code, 3 runs (169 atoms): 165 to 257 s each on one H200.", "DD-r²SCAN relaxation and search for lower states of the perfect supercell, in the DFT code (170 atoms): 42 s on one H200.", "DD-r²SCAN relaxation and search for lower states, in the DFT code, 3 runs (169 atoms): 39 to 52 s each on one H200.", "r²SCAN relaxation and search for lower states of the perfect supercell, in the DFT code (170 atoms): 139 s on 8 vCPUs (AMD EPYC).", "r²SCAN relaxation and search for lower states, in the DFT code, 3 runs (169 atoms): 150 to 643 s each on 8 vCPUs (AMD EPYC, Intel Xeon)."]}